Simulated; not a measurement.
{"formula": "Ti2Rh3Sn2", "space_group": "R3m", "property": "magnetic ordering temperature, exchange couplings and magnons", "method": {"name": "r²SCAN linear response, with a classical Monte Carlo", "program": "The DFT code and UppASD 6.0.2"}, "notes": ["The spins are turned slightly, with all the electrons free to relax, and the energy is mapped on E = −Σ J e·e over pairs of unit vectors, so a positive J favours parallel spins.", "The Curie–Weiss temperature is much rougher than an ordering temperature, and can have the wrong sign where couplings compete.", "A coupling's neighbours are the number of such pairs that an atom of its first site has, on average.", "An element's sites are numbered as they come in the structure.", "The values leave out spin–orbit coupling.", "The remaining notes are on the crystal's structure and ground state.", "The magnetic orders were compared without spin–orbit coupling, which is strong on Rh, and can change which is lowest."], "caution": "Some of these results are doubtful; see the notes after them.", "values": {"curie_temperature_K": 133, "mean_field_temperature_K": 145, "curie_weiss_temperature_K": 145, "model_keeps_the_order": true, "magnon_bandwidth_meV": 85, "spin_wave_stiffness_meV_Å2": 848, "exchange_stiffness_pJ_per_m": 2.8, "mean_spins_with_what_they_induce_μB": {"Rh3": 1.0}, "chief_couplings": [{"pair": "Rh3–Rh3", "distance_Å": 4.4, "neighbours": 6, "J_meV": 1.95}, {"pair": "Rh3–Rh3", "distance_Å": 7.58, "neighbours": 6, "J_meV": 0.77}, {"pair": "Rh3–Rh3", "distance_Å": 7.62, "neighbours": 6, "J_meV": 0.67}, {"pair": "Rh3–Rh3", "distance_Å": 8.76, "neighbours": 6, "J_meV": 0.46}, {"pair": "Rh3–Rh3", "distance_Å": 8.79, "neighbours": 6, "J_meV": 0.48}, {"pair": "Rh3–Rh3", "distance_Å": 9.8, "neighbours": 12, "J_meV": 0.63}]}, "structure": {"cell": {"a": 4.397, "c": 21.418}, "sites": [["Ti", "3a", 0, 0, 0], ["Ti", "3a", 0, 0, 0.4928], ["Rh", "3a", 0, 0, 0.1237], ["Rh", "3a", 0, 0, 0.6192], ["Rh", "3a", 0, 0, 0.8712], ["Sn", "3a", 0, 0, 0.2524], ["Sn", "3a", 0, 0, 0.7425]], "relaxed_in": "r²SCAN", "starting_structure": "a guess, made by putting other elements into another crystal's structure, and relaxing or resizing it with learned potentials"}, "ground_state": {"method": "r²SCAN", "program": "dft", "energy_above_hull_meV_per_atom": 0, "magnetic_order": "ferromagnetic"}, "notes_on_the_results": {"notes": ["In this calculation it is a metal. The moments on Ti1 (0.23 μB), Rh1 (0.13 μB) and Rh2 (0.14 μB) count as induced, and not as spins. Induced moments are by Hirshfeld's partitioning.", "All of one atom's couplings add up to: Rh3 +37.5 meV. The model fades them out between 12 and 24 Å, and each sum is of the faded ones, though the chief couplings are given whole.", "In the model this order is stable against every small turn, so no spiral, canting or other order lies lower.", "Moments this small change their size as they turn, which the model leaves out, so the temperatures may be wrong by a factor of two or more.", "The magnons are from linear spin-wave theory without anisotropy. The higher magnons would be broadened by the electrons' spin flips. The model holds these small moments at a fixed size, so its magnons may be far off.", "The response is on a k-mesh of 864 points, with a smearing of 0.1 eV.", "A metal's distant couplings converge slowly. In our test on 142 metals of up to 16 atoms, by the force theorem, a k-mesh 1.5 times as fine, with the couplings faded out by 36 Å, changed the mean-field temperature by a median 1%. It changed those stiffnesses and magnon speeds that we would give as values by a median 3%, and one in ten by over 14%, and it reversed the order's stability against small turns in 9 of the metals.", "The remaining notes are on the crystal's structure and ground state.", "DFT often gives a metal weak moments that the real one lacks, so this one's may not be real."]}, "run_times": {"this_property": ["r²SCAN single point (7 atoms, 108 k-points, spin-polarised, light settings): 9 s on 4 vCPUs (AMD EPYC).", "r²SCAN single point with exchange couplings (7 atoms, 864 k-points, spin-polarised): 6.0 min on 8 vCPUs (Intel Xeon).", "UppASD, classical Heisenberg Monte Carlo temperature scan with the model's ground state and spin waves (1 spin and 244 couplings per cell, supercells of some thousands of spins): 3.3 min on 2 vCPUs (AMD EPYC).", "Together these used 56 vCPU-minutes."]}}